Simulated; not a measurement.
{"reaction": "Hf(OH)I3 + H2O → Hf(OH)2I2 + HI", "what": "Protolysis in the gas: the OH of H2O takes the place of I on Hf, and that leaves with its H.", "about": "One reaction of two uncharged molecules in the gas. The first is a precursor for atomic layer or chemical vapour deposition, a fragment of one or the product of its earlier exchanges, and the other a co-reactant, etchant, by-product or radical that it may meet. Such reactions run where doses overlap, and are only analogues of those on a surface. The reaction was listed by rule, so the same pair may react faster in another way, and its molecules may never have been made. Each is taken as a monomer, though some, such as BH3 and many of Al's, dimerise. Formulas show which atoms are joined, and no multiple bonds.", "method": {"program": "PySCF 2.15.1, in Gaussian basis sets with density fitting. Elements beyond Kr have scalar-relativistic core potentials, and lighter ones no relativity.", "search": "The learned potential OrbMol-v2 searched each molecule's shapes, conformers and spins. It sought the path from random guesses with the bonds half made, and by drawing the free molecules together, and followed each saddle down on both sides. Isomers of one complex are taken to interconvert freely.", "structures": "The lowest few forms of each molecule and the lowest path's saddles were relaxed in ωB97X-D3(BJ), in def2-TZVP with def2-SVP on C and H. So were that path's intermediates, and the reactants' complex and the deepest one where the potential binds them by over 34 kJ/mol, in one whole spin. That functional also gave the harmonic vibrations (by finite differences), the dipoles, the Mayer bond orders and the Hirshfeld charges, whose free atoms are spherical, spin-restricted Hartree–Fock ones.", "energies": "Single points on those structures in def2-TZVPD, with no counterpoise correction. ωB97M-V is the main method, and each molecule has the spin that is lowest in it. Open shells are unrestricted, and so is a singlet saddle, pair's complex or molecule with a partly filled d shell, where ωB97X-D3(BJ) finds that lower. Those states were tested for stability only in that functional, from which the others start. The d⁰ molecules of Cr, Ru and Os were tested too, unless a doubt says otherwise, but are taken as open shells only where all four functionals prefer that by 8 kJ/mol or more, since exact exchange favours it. Other singlet molecules are restricted and untested. r²SCAN has no exact exchange, and usually puts barriers too low. Spin–orbit coupling is left out, but for the levels of free O, OH and halogen atoms, which are from separate first-order PBE0 runs in our DFT code.", "CCSD(T)": "On restricted Hartree–Fock orbitals with a frozen core, in def2-TZVPP, plus MP2's change on going to def2-QZVPP. It isn't extrapolated to a complete basis. Transition metals' outer s and p shells, and the d shells of Ga to Br and In to I, are correlated in these valence bases with no counterpoise correction, which overbinds their saddles and complexes (by up to 26 kJ/mol, or 39%, in a few tests in MP2).", "thermal_terms": "Ideal gases at 1 bar, of rigid rotors with unscaled harmonic vibrations, each in one conformer. The entropy of modes under about 100 cm⁻¹ is damped by Grimme's formula. All the methods share these terms.", "rates": "Transition-state theory from the free reactants over each saddle, with Eckart's tunnelling. That is in series with their meeting, as hard spheres 5 Å across, and with the products' parting, by detailed balance with such a meeting (or for a single product, with its falling apart at kT/h). They're forward rates, in the limit of high pressure, with any complex in a steady state. An error of 10 kJ/mol changes one eightfold at 300 °C. The shared entropies' error can be tenfold too, and isn't in the spread."}, "known_errors": ["Against measurements on small molecules, ωB97M-V missed three of our five marks. Its reaction enthalpies are off by 7 kJ/mol on average (8%) in 27 cases with no transition metal, which passed, and by 20 (24%) in 14 with one, which missed. Its 16 rates of abstraction are off threefold on average, which passed. Its 12 other rates are off twentyfold, and their changes between like cases by 106%, which missed. The worst are its only two of transition metals: Ti(NMe2)4 with NH3 is ten million times too slow, for no known reason, and Fe(CO)4 with H2, which changes spin, 20,000 times too fast. Its 20 activation energies are off by 7 kJ/mol (42%), which missed. In that order CCSD(T), which lacks that Ti case, is off by 6%, 16%, elevenfold, eightfold and 21%. Four more cases have no calculated rate. Nearly all the rates are of silanes and germanes, and none is of Mo, W, Ru, Rh or Ir, nor of an exchange between centres, a silylation, an addition to an oxo or a transfer of O.", "In 47 random cases with a rate, most of them small, a separate search from other random starts gave one over ten times higher in 1 (2%), by 300,000 times, and over ten times lower in 2.", "DFT refines only the potential's lowest saddle for a stage, unless that fails. "], "molecules": {"Hf(OH)I3": {"spin": "singlet", "reacting_bonds": ["Hf–I 2.66 Å, order 1.17"], "charges_e": ["Hf +0.53"], "dipole_D": 2.62, "symmetry_number": 3}, "H2O": {"spin": "singlet", "reacting_bonds": ["H–O 0.96 Å, order 1.00"], "dipole_D": 2.05, "symmetry_number": 2}, "Hf(OH)2I2": {"spin": "singlet", "reacting_bonds": ["Hf–O 1.89 Å, order 1.12"], "charges_e": ["Hf +0.66"], "dipole_D": 3.77, "symmetry_number": 2}, "HI": {"spin": "singlet", "reacting_bonds": ["H–I 1.61 Å, order 0.99"], "dipole_D": 0.51, "symmetry_number": 1}}, "reaction_enthalpy_at_298_K_kJ_mol": {"ωB97M-V": -3.5, "PW6B95-D3(BJ)": 7.0, "PBE0-D3(BJ)": 10.4, "r²SCAN-D4": 1.6, "CCSD(T)": 5.8, "range": "13.9 kJ/mol, of values near zero", "signs": "differ"}, "of_which_zero_point_kJ_mol": -10.5, "reaction_entropy_at_298_K_J_mol_K": 12.3, "ωB97M-V_reaction_free_energy_at_1_bar_kJ_mol": {"100 °C": -8.6, "200 °C": -10.7, "300 °C": -13.1, "400 °C": -15.8}, "paths": [{"whole_spin": "singlet", "tries": 240, "path": "The lowest found. A lower one may exist.", "stages": [{"saddle_between": "the reactants' complex and the products' complex, by descents in DFT", "imaginary_mode_cm-1": "533i", "enthalpy_over_the_free_reactants_at_298_K_kJ_mol": {"ωB97M-V": 18.5, "PW6B95-D3(BJ)": 24.1, "PBE0-D3(BJ)": 20.3, "r²SCAN-D4": 12.2, "CCSD(T)": 21.7, "range": "11.9 kJ/mol, 61% of their mean size", "signs": "agree"}, "of_which_zero_point_kJ_mol": -9.2, "entropy_at_298_K_J_mol_K": -135.3, "parting": ["Hf–I 3.12 Å, order 0.35", "H–O 1.50 Å, order 0.15"], "forming": ["Hf–O 2.02 Å, order 0.86", "H–I 1.71 Å, order 0.76"], "charge_on_the_first_reactants_atoms_e": 0.04, "structure_Å": "Hf 0.00 0.00 0.00; I -1.41 1.84 -1.36; I 2.28 -0.09 -1.42; I 1.45 -1.52 2.30; O -1.08 -1.54 -0.19; H -1.64 -2.31 -0.16; O -0.05 1.03 1.74; H 0.70 0.00 2.53; H -0.46 1.87 1.97"}], "lowest_complexes_found": [{"what": "the reactants' complex", "enthalpy_over_the_free_reactants_at_298_K_kJ_mol": {"ωB97M-V": -68.5, "PW6B95-D3(BJ)": -62.4, "PBE0-D3(BJ)": -62.9, "r²SCAN-D4": -64.9, "range": "6.1 kJ/mol, 9% of their mean size", "signs": "agree"}, "entropy_at_298_K_J_mol_K": -133.2, "parting": ["Hf–I 2.73 Å, order 0.98", "H–O 0.97 Å, order 0.94"], "forming": ["Hf–O 2.35 Å, order 0.34", "H–I 2.86 Å, order 0.03"], "charge_on_the_first_reactants_atoms_e": -0.19}]}], "rates": {"°C": [100, 200, 300, 400], "log10_rate_constant_cm3_per_molecule_and_s": {"ωB97M-V": [-16.0, -15.3, -14.9, -14.5], "PW6B95-D3(BJ)": [-16.8, -16.0, -15.4, -14.9], "PBE0-D3(BJ)": [-16.3, -15.5, -15.0, -14.6], "r²SCAN-D4": [-15.1, -14.6, -14.3, -14.0], "CCSD(T)": [-16.5, -15.7, -15.1, -14.7], "range": [1.7, 1.4, 1.1, 0.9]}, "ωB97M-V_log10_chance_per_collision": [-6.7, -6.1, -5.7, -5.3], "ωB97M-V_limited_at_300_°C_by": "a saddle", "ωB97M-V_tunnelling_factor_at_the_highest_saddle": [1.2, 1.1, 1.1, 1.1]}, "run_times": ["search over shapes, conformers and spins, with the learned potential OrbMol-v2, 4 runs (2 to 7 atoms): 7 to 33 s each on 4 vCPUs (AMD EPYC, Intel Xeon).", "ωB97X-D3(BJ) relaxations and vibrations, and single points in four functionals, in PySCF, 2 runs (6 to 7 atoms): 247 to 730 s each on 8 vCPUs (Intel Xeon).", "ωB97X-D3(BJ) relaxations and vibrations, and single points in four functionals, in PySCF, 2 runs (2 to 3 atoms): 11 to 18 s each on 4 vCPUs (AMD EPYC).", "search for a reaction's path, with the learned potential OrbMol-v2, 2 runs (9 atoms): 153 to 294 s each on 16 vCPUs (AMD EPYC).", "ωB97X-D3(BJ) saddle search and vibrations, and single points in four functionals, in PySCF (9 atoms): 2,629 s on 8 vCPUs (AMD EPYC).", "ωB97X-D3(BJ) relaxation of a complex, its vibrations, and single points in four functionals, in PySCF (9 atoms): 976 s on 8 vCPUs (Intel Xeon).", "CCSD(T) in a triple-zeta basis, and MP2 in that and a quadruple-zeta one, in PySCF, 3 runs (6 to 9 atoms): 732 to 2,276 s each on 16 vCPUs (AMD EPYC).", "CCSD(T) in a triple-zeta basis, and MP2 in that and a quadruple-zeta one, in PySCF, 2 runs (2 to 3 atoms): 5 s each on 4 vCPUs (AMD EPYC)."]}